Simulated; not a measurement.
{"formula": "Fr3K(TeO3)2", "space_group": "P-3m1", "property": "orbital make-up of the electronic states", "method": {"name": "r²SCAN+rVV10, with Löwdin's projections of the states", "program": "our DFT code", "known_error": "In our tests on 61 crystals, our DFT code and VASP agreed within 0.05 eV on a centre and 1 point on a share nine times in ten, but another choice of orbitals often changes a share by 10 to 60% of itself, and typically moves a centre by 0.1 eV, or by 0.3 for an early metal's d and 0.7 for a metal's p."}, "notes": ["Our DFT code projects the states on free atoms' orbitals, made orthogonal by Löwdin's method, and our own script averages over energy, so counts and shares are approximate.", "A shell's centre is the mean energy of the middle 80% of its filled states, over all its element's atoms, and its marks are the means around their 10% and 90% points. Its count includes its share of the bonds, so a formally empty shell has one too.", "What a shell has below the lowest energy that is counted, as in the 2s bands of N, O and F, is left out, so its count can be short.", "Energies are from the valence-band top, and states are counted down to −12 eV, or −17 for K 3p and Te 5s. A shell may have gaps between its marks, so its centre is a mean and needn't be a level. Weight in a distant band can pull a mark far out, and the centre too.", "The shares of the highest filled and the lowest empty state are means over any states that are degenerate with them. Those within 0.3 eV can differ, since a flatter band nearby can outweigh that state.", "These states are calculated without spin–orbit coupling, which would split Te 5p.", "The remaining notes are on the crystal's structure and ground state.", "Nearly all the compounds of Fr from which the hull is built are copies of like elements' compounds, so a missing competing phase is likelier than usual.", "The gap in r²SCAN+rVV10 is typically 20 to 30% too narrow, by our tests."], "caution": "Some of these results are doubtful; see the notes after them.", "values": {"filled_shells": {"K 3p": {"electrons_per_atom": 6.0, "centre_eV": -11.45, "lower_mark_eV": -11.5, "upper_mark_eV": -11.4}, "Te 5s": {"electrons_per_atom": 1.2, "centre_eV": -8.0, "lower_mark_eV": -8.6, "upper_mark_eV": -1.5}, "Te 5p": {"electrons_per_atom": 2.1, "centre_eV": -3.44, "lower_mark_eV": -5.5, "upper_mark_eV": -1.5}, "O 2p": {"electrons_per_atom": 5.1, "centre_eV": -1.5, "lower_mark_eV": -4.4, "upper_mark_eV": -0.3}}, "shares_within_0.3_eV_of_the_valence_band_top_percent": {"O 2p": 75, "Te 5p": 8, "Te 5s": 7, "the rest": 9}, "shares_within_0.3_eV_of_the_conduction_band_bottom_percent": {"Te 5p": 37, "O 2p": 23, "the rest": 40}, "shares_of_the_highest_filled_state_percent": {"O 2p": 74, "Te 5p": 9, "Te 5s": 8, "the rest": 9}, "shares_of_the_lowest_empty_state_percent": {"Te 5p": 32, "O 2p": 22, "the rest": 47}}, "structure": {"cell": {"a": 6.596, "c": 7.984}, "sites": [["Fr", "1a", 0, 0, 0], ["Fr", "2d", "1/3", "2/3", 0.3522], ["K", "1b", 0, 0, 0.5], ["Te", "2d", "1/3", "2/3", 0.817], ["O", "6i", 0.1882, 0.8118, 0.7121]], "relaxed_in": "r²SCAN+rVV10", "starting_structure": "a guess, made by putting other elements into another crystal's structure, with its cell estimated from like compounds, by learned potentials and a fit to DFT's volumes"}, "ground_state": {"method": "r²SCAN+rVV10", "program": "our DFT code", "energy_above_hull_meV_per_atom": 0, "magnetic_order": "none"}, "notes_on_the_results": {"notes": ["The highest energy at which K 3p holds most of the states is −11.37 eV, and the next band begins 2.65 eV above that.", "The rest of the states lies in shells that aren't named, such as most elements' outer s, or in no orbital, as between the atoms. At the conduction-band bottom it is so large that the named shells are a poor description. Most metals' empty p shells aren't projected on, so their neighbours' counts and shares take in part of that weight."]}, "run_times": {"this_property": ["Our DFT code, r²SCAN+rVV10 single point with density of states (12 atoms, 100 k-points, 700-point k-mesh for the density of states): 17 s on 16 vCPUs (Intel Xeon)."]}}